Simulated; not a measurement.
{"subject": "Diffusion of Ge as an interstitial, or on a site beside an interstitial Si atom, at charge 0, along the Σ5 (310)[001] symmetric tilt boundary of Si (diamond)", "series": ["Interstitials diffusing along the Σ5 (310)[001] symmetric tilt boundary of Si (diamond), in which the moving element or its charge changes", "Diffusion of Ge as an interstitial, or on a site beside an interstitial Si atom, at charge 0, along grain boundaries of Si (diamond), in which the boundary changes"], "method": "Plane-wave PAW r²SCAN, at a cutoff of 360 eV, with no spin–orbit coupling, zero-point energy, tunnelling or entropy. The periodic cell has 144 sites and one defect, 10.2 Å from its images. Its size is fixed, as are the atoms at its second boundary, 15.6 Å away. The perfect crystal's cell has 216 sites, and meshes that are about as dense. A learned potential proposed the defect's forms and the hops between them, some of several atoms at once, within about 4.5 Å of the boundary. An optimiser of ours then relaxed on r²SCAN's forces the forms that might be lowest, and the forms and saddles of the lowest routes, aiming at 0.03 eV/Å, on 6 k-points and with a Gaussian smearing of 0.01 eV. Those runs had no spin. Each relaxed hop was traced from end to end, in steps that move no atom by more than about 0.7 Å, so a short one may have no points but its ends and its top. No frequencies were calculated. Each energy is a single point on 6 k-points, with a search for lower electronic states, extrapolated from a smearing of 0.01 eV. In the hybrids that search is the program's lighter one. The other methods are such single points on r²SCAN's deciding structures, on 6 k-points, scaled to their own volume of Si: HSE06 (300 eV, lengths × 0.999), DD-PBE0 (300 eV, lengths × 1.0024) and PBEsol (300 eV, lengths × 0.9978). Lengths, charges and moments are r²SCAN's. DD-PBE0 is a dielectric-dependent hybrid, whose share of exact exchange, 0.085, is one over r²SCAN's electronic permittivity of the host. Levels are means over the k-points, counted from the perfect crystal's valence edge. One with little share near the defect is the host's. A route is a chain of hops that carries Ge on without end, at least partly along the named direction, and its migration barrier is its highest point over that defect's lowest form. A guest and its vacancy or extra atom travel together, within about half the cell's width, so routes on which they part are left out. Each migration barrier counts from the lowest state in its own cell, so where the boundary binds the mover it can have a higher one than the crystal and still carry more.", "known_errors": "In random cases with a gap, a second search, twice as hard and on another potential, changed the easiest direction's value by 0.14 eV on average (10% of the mean value), and by over 0.1 eV in 2 of 12, and the other direction's by 0.05 eV on average (3% of the mean value), and by over 0.1 eV in 1 of 10. In tests, mostly of metals' grain boundaries, a new search in a cell of about twice the area changed the easiest direction's value by 0.15 eV on average (8% of the mean value), and by over 0.1 eV in 7 of 12, and the other direction's by 0.13 eV on average (6% of the mean value), and by over 0.1 eV in 3 of 11. One ordered boundary or interface at 0 K isn't a real one, which is more disordered and has many routes.", "lab_check": "Too few measurements could be compared to pass or fail our migration barriers in semiconductors. The mean error of r²SCAN was 1.39 eV for 5 activation energies of guests in polycrystalline Si, two of them of one guest (51% of their size, with 4 of ours too low). A dopant's measured one includes the cost of forming the defect that carries it, which a migration barrier doesn't. Counted instead from the dopant on its site, as we did only afterwards, As's two values are 30 and 33% too low.", "clean_boundary": {"method": "r²SCAN", "crystal": "diamond", "sigma": 5, "disorientation_deg": 36.87, "energy_J_m2": 0.403, "excess_volume_A": 0.14, "work_of_separation_J_m2": 2.89, "roomiest_hole_radius_A": 2.53, "roomiest_hole_radius_in_the_bulk_A": 2.36, "repeat_in_coincidence_cells": 1, "found_by": "A search of 964 trials on interatomic potentials, ranked by the learned PET-MAD, varied the grains' slide, the boundary's number of atoms and its repeat, at the crystal's composition. r²SCAN relaxed the lowest candidates, and this is the lowest of those that ended soundly, or the simplest that ties with it."}, "gap_of_the_perfect_crystal_eV": {"r²SCAN": 0.77, "HSE06": 1.13, "DD-PBE0": 0.99, "PBEsol": 0.47}, "doubts": ["Some of these results are doubtful; see the notes after them."], "in_the_perfect_crystal": [{"defect": "Ge as an interstitial, or on a site beside an interstitial Si atom", "searched": {"PET-MAD": {"starts": 104, "forms": 11, "paths": 449}, "r²SCAN": {"forms": 17, "paths": 18, "further_tops_looked_at": 22}}, "forms": [{"form": "A", "Ge": {"neighbours_A": {"Si": [2.39, 2.39, 2.39, 2.41]}, "next_atom_beyond_those_A": 3.82, "Voronoi_volume_A3": 20.9, "from_the_nearest_Si_site_A": 0.06, "Bader_charge_e": -0.39}, "Si_atom_farthest_off_a_site": {"neighbours_A": {"Si": [2.36, 2.37, 2.38, 2.38, 2.38, 2.38]}, "next_atom_beyond_those_A": 3.29, "Voronoi_volume_A3": 15.9, "from_the_nearest_Si_site_A": 2.22}, "Ge_to_that_A": 4.51, "host_atoms_well_off_their_sites": 1, "levels": {"r²SCAN": {"highest_filled": {"eV": 0.24, "share_near_the_defect": 0.49}, "lowest_empty": {"eV": 0.96, "share_near_the_defect": 0.08}}, "HSE06": {"highest_filled": {"eV": 0.39, "share_near_the_defect": 0.51}, "lowest_empty": {"eV": 1.33, "share_near_the_defect": 0.07}}}, "over_the_lowest_form_eV": {"r²SCAN": 0.0}}, {"form": "B", "Ge": {"neighbours_A": {"Si": [2.37, 2.46, 2.55, 2.55, 2.86, 2.88, 2.88]}, "next_atom_beyond_those_A": 3.31, "Voronoi_volume_A3": 18.9, "from_the_nearest_Si_site_A": 1.44, "Bader_charge_e": -0.18}, "host_atoms_well_off_their_sites": 1, "levels": {"r²SCAN": {"highest_filled": {"eV": -0.02, "share_near_the_defect": 0.36}, "lowest_empty": {"eV": 0.78, "share_near_the_defect": 0.32}}, "HSE06": {"highest_filled": {"eV": 0.06, "share_near_the_defect": 0.39}, "lowest_empty": {"eV": 1.15, "share_near_the_defect": 0.3}}}, "over_the_lowest_form_eV": {"r²SCAN": 0.01}}, {"form": "C", "Ge": {"neighbours_A": {"Si": [2.38, 2.38, 2.38, 2.4]}, "next_atom_beyond_those_A": 3.63, "Voronoi_volume_A3": 20.8, "from_the_nearest_Si_site_A": 0.06, "Bader_charge_e": -0.38}, "Si_atom_farthest_off_a_site": {"neighbours_A": {"Si": [2.37, 2.37, 2.37, 2.38, 2.38, 2.38]}, "next_atom_beyond_those_A": 3.44, "Voronoi_volume_A3": 16.1, "from_the_nearest_Si_site_A": 2.24}, "Ge_to_that_A": 3.63, "host_atoms_well_off_their_sites": 1, "levels": {"r²SCAN": {"highest_filled": {"eV": 0.16, "share_near_the_defect": 0.46}, "lowest_empty": {"eV": 0.96, "share_near_the_defect": 0.08}}}, "over_the_lowest_form_eV": {"r²SCAN": 0.03}}, {"form": "D", "Ge": {"neighbours_A": {"Si": [2.39, 2.39, 2.39, 2.39]}, "next_atom_beyond_those_A": 3.49, "Voronoi_volume_A3": 20.7, "from_the_nearest_Si_site_A": 0.03, "Bader_charge_e": -0.38}, "Si_atom_farthest_off_a_site": {"neighbours_A": {"Si": [2.32, 2.39, 2.48, 2.48, 2.88, 2.89, 2.9]}, "next_atom_beyond_those_A": 3.37, "Voronoi_volume_A3": 18.3, "from_the_nearest_Si_site_A": 1.39}, "Ge_to_that_A": 3.49, "host_atoms_well_off_their_sites": 2, "levels": {"r²SCAN": {"highest_filled": {"eV": -0.02, "share_near_the_defect": 0.38}, "lowest_empty": {"eV": 0.76, "share_near_the_defect": 0.34}}}, "over_the_lowest_form_eV": {"r²SCAN": 0.07}}], "main_hops": [{"hop": 1, "between_forms": ["A", "C"], "atoms_that_move_A": [["Si", 1.76]], "Si_at_the_top": {"neighbours_A": {"Si": [2.4, 2.4, 2.51, 2.54, 2.57, 2.74, 2.74, 2.78, 2.79, 2.99]}, "next_atom_beyond_those_A": 4.32, "Voronoi_volume_A3": 15.6, "Bader_charge_e": 0.11, "moment_muB": 0.14}, "levels": {"r²SCAN": {"highest_filled": {"eV": 0.92, "share_near_the_defect": 0.17}, "lowest_empty": {"eV": 0.95, "share_near_the_defect": 0.18}, "cell_moment_muB": 0.97}}, "top_over_its_two_ends_eV": {"r²SCAN": [0.38, 0.35]}, "top_over_the_lowest_form_eV": {"r²SCAN": 0.38}}, {"hop": 2, "between_forms": ["C", "B"], "atoms_that_move_A": [["Si", 3.02], ["Ge", 1.42]], "Ge_at_the_top": {"neighbours_A": {"Si": [2.39, 2.4, 2.46, 2.47, 2.82]}, "next_atom_beyond_those_A": 3.82, "Voronoi_volume_A3": 20.6, "Bader_charge_e": -0.35, "moment_muB": -0.02}, "levels": {"r²SCAN": {"highest_filled": {"eV": 0.94, "share_near_the_defect": 0.23}, "lowest_empty": {"eV": 0.98, "share_near_the_defect": 0.26}, "cell_moment_muB": -1.0}, "HSE06": {"highest_filled": {"eV": 1.29, "share_near_the_defect": 0.2}, "lowest_empty": {"eV": 1.35, "share_near_the_defect": 0.25}, "cell_moment_muB": 1.0}}, "top_over_its_two_ends_eV": {"r²SCAN": [0.37, 0.4]}, "top_over_the_lowest_form_eV": {"r²SCAN": 0.41}}, {"hop": 3, "between_forms": ["B", "B"], "atoms_that_move_A": [["Ge", 1.33], ["Si", 1.3], ["Si", 1.3]], "Ge_at_the_top": {"neighbours_A": {"Si": [2.31, 2.36, 2.47, 2.54, 2.58, 2.72]}, "next_atom_beyond_those_A": 3.02, "Voronoi_volume_A3": 17.0}, "levels": {"r²SCAN": {"highest_filled": {"eV": 0.41, "share_near_the_defect": 0.62}, "lowest_empty": {"eV": 0.86, "share_near_the_defect": 0.33}}, "HSE06": {"highest_filled": {"eV": 0.56, "share_near_the_defect": 0.65}, "lowest_empty": {"eV": 1.23, "share_near_the_defect": 0.31}}}, "top_over_its_two_ends_eV": {"r²SCAN": [0.45, 0.45]}, "top_over_the_lowest_form_eV": {"r²SCAN": 0.46}}], "lowest_route_in_any_direction": {"hops_in_a_repeat": 9, "repeat_A": 3.85, "highest_hop": 3, "migration_barrier_eV": {"r²SCAN": 0.46, "HSE06": 0.68, "DD-PBE0": 0.55, "PBEsol": 0.51}}}], "at_the_boundary": [{"defect": "Ge as an interstitial, or on a site beside an interstitial Si atom", "searched": {"PET-MAD": {"starts": 206, "forms": 101, "paths": 521}, "r²SCAN": {"forms": 37, "paths": 21, "further_tops_looked_at": 61}}, "forms": [{"form": "A", "Ge": {"height_A": 0.5, "neighbours_A": {"Si": [2.39, 2.52, 2.65, 2.66]}, "next_atom_beyond_those_A": 3.02, "Voronoi_volume_A3": 21.3, "from_the_nearest_Si_site_A": 1.48, "Bader_charge_e": -0.06}, "host_atoms_well_off_their_sites": 1, "levels": {"r²SCAN": {"highest_filled": {"eV": -0.02, "share_near_the_defect": 0.41}, "lowest_empty": {"eV": 0.85, "share_near_the_defect": 0.38}}, "HSE06": {"highest_filled": {"eV": 0.04, "share_near_the_defect": 0.43}, "lowest_empty": {"eV": 1.22, "share_near_the_defect": 0.38}}}, "over_the_lowest_form_eV": {"r²SCAN": 0.0}}, {"form": "B", "Ge": {"height_A": 0.4, "neighbours_A": {"Si": [2.35, 2.45, 2.57, 2.66]}, "next_atom_beyond_those_A": 3.0, "Voronoi_volume_A3": 21.3, "from_the_nearest_Si_site_A": 1.37}, "host_atoms_well_off_their_sites": 1, "levels": {"r²SCAN": {"highest_filled": {"eV": -0.06, "share_near_the_defect": 0.44}, "lowest_empty": {"eV": 0.96, "share_near_the_defect": 0.34}}, "HSE06": {"highest_filled": {"eV": 0.0, "share_near_the_defect": 0.46}, "lowest_empty": {"eV": 1.34, "share_near_the_defect": 0.33}}}, "over_the_lowest_form_eV": {"r²SCAN": 0.02}}, {"form": "C", "Ge": {"height_A": 0.19, "neighbours_A": {"Si": [2.39, 2.46, 2.52, 2.56]}, "next_atom_beyond_those_A": 3.02, "Voronoi_volume_A3": 19.9, "from_the_nearest_Si_site_A": 1.49, "Bader_charge_e": -0.21}, "host_atoms_well_off_their_sites": 1, "levels": {"r²SCAN": {"highest_filled": {"eV": -0.02, "share_near_the_defect": 0.38}, "lowest_empty": {"eV": 0.96, "share_near_the_defect": 0.31}}}, "over_the_lowest_form_eV": {"r²SCAN": 0.04}}, {"form": "D", "Ge": {"height_A": 0.22, "neighbours_A": {"Si": [2.4, 2.54, 2.56, 2.61]}, "next_atom_beyond_those_A": 3.21, "Voronoi_volume_A3": 21.0, "from_the_nearest_Si_site_A": 1.35, "Bader_charge_e": -0.14}, "Si_atom_farthest_off_a_site": {"height_A": 1.45, "neighbours_A": {"Si": [2.34, 2.43, 2.5, 2.73], "Ge": [2.54]}, "next_atom_beyond_those_A": 3.11, "Voronoi_volume_A3": 19.2, "from_the_nearest_Si_site_A": 1.61}, "Ge_to_that_A": 2.54, "host_atoms_well_off_their_sites": 1, "levels": {"r²SCAN": {"highest_filled": {"eV": 0.12, "share_near_the_defect": 0.47}, "lowest_empty": {"eV": 0.94, "share_near_the_defect": 0.3}}}, "over_the_lowest_form_eV": {"r²SCAN": 0.06}}, {"form": "E", "Ge": {"height_A": 0.31, "neighbours_A": {"Si": [2.38, 2.51, 2.54, 2.56]}, "next_atom_beyond_those_A": 2.96, "Voronoi_volume_A3": 19.5, "from_the_nearest_Si_site_A": 1.52}, "host_atoms_well_off_their_sites": 1, "levels": {"r²SCAN": {"highest_filled": {"eV": -0.01, "share_near_the_defect": 0.37}, "lowest_empty": {"eV": 0.86, "share_near_the_defect": 0.39}}}, "over_the_lowest_form_eV": {"r²SCAN": 0.11}}, {"form": "F", "Ge": {"height_A": 1.55, "neighbours_A": {"Si": [2.54, 2.58, 2.59, 2.63, 2.63, 2.67, 3.04, 3.07, 3.13, 3.22]}, "next_atom_beyond_those_A": 3.76, "Voronoi_volume_A3": 18.7, "from_the_nearest_Si_site_A": 2.26}, "levels": {"r²SCAN": {"highest_filled": {"eV": 0.41, "share_near_the_defect": 0.5}, "lowest_empty": {"eV": 0.94, "share_near_the_defect": 0.35}}}, "over_the_lowest_form_eV": {"r²SCAN": 0.34}}], "main_hops": [{"hop": 1, "between_forms": ["one that isn't listed", "B"], "atoms_that_move_A": [["Ge", 3.04], ["Si", 2.04], ["Si", 1.45], ["Si", 1.31]], "Ge_at_the_top": {"height_A": 0.18, "neighbours_A": {"Si": [2.43, 2.49, 2.64, 2.65, 2.69, 2.92, 3.03, 3.12, 3.12, 3.17]}, "next_atom_beyond_those_A": 3.66, "Voronoi_volume_A3": 18.5, "Bader_charge_e": -0.04}, "levels": {"r²SCAN": {"highest_filled": {"eV": 0.54, "share_near_the_defect": 0.62}, "lowest_empty": {"eV": 0.84, "share_near_the_defect": 0.54}}}, "top_over_the_lowest_form_eV": {"r²SCAN": 0.63}}, {"hop": 2, "between_forms": ["A", "D"], "atoms_that_move_A": [["Ge", 2.09], ["Si", 1.26], ["Si", 1.1]], "Ge_at_the_top": {"height_A": 0.07, "neighbours_A": {"Si": [2.31, 2.33, 2.33]}, "next_atom_beyond_those_A": 3.11, "Voronoi_volume_A3": 22.3, "Bader_charge_e": -0.71, "moment_muB": -0.2}, "levels": {"r²SCAN": {"highest_filled": {"eV": 0.2, "share_near_the_defect": 0.52}, "lowest_empty": {"eV": 0.66, "share_near_the_defect": 0.54}}, "HSE06": {"highest_filled": {"eV": 0.3, "share_near_the_defect": 0.53}, "lowest_empty": {"eV": 0.99, "share_near_the_defect": 0.55}}}, "top_over_its_two_ends_eV": {"r²SCAN": [0.63, 0.57]}, "top_over_the_lowest_form_eV": {"r²SCAN": 0.63}}, {"hop": 3, "between_forms": ["E", "C"], "atoms_that_move_A": [["Si", 1.78]], "Si_at_the_top": {"height_A": 0.21, "neighbours_A": {"Si": [2.37, 2.37, 2.4, 2.72], "Ge": [2.49]}, "next_atom_beyond_those_A": 3.62, "Voronoi_volume_A3": 20.2}, "levels": {"r²SCAN": {"highest_filled": {"eV": 0.55, "share_near_the_defect": 0.57}, "lowest_empty": {"eV": 0.87, "share_near_the_defect": 0.46}}, "HSE06": {"highest_filled": {"eV": 0.72, "share_near_the_defect": 0.6}, "lowest_empty": {"eV": 1.23, "share_near_the_defect": 0.45}}}, "top_over_its_two_ends_eV": {"r²SCAN": [0.53, 0.6]}, "top_over_the_lowest_form_eV": {"r²SCAN": 0.64}}, {"hop": 4, "between_forms": ["F", "E"], "atoms_that_move_A": [["Ge", 2.51], ["Si", 1.37]], "Ge_at_the_top": {"height_A": 0.88, "neighbours_A": {"Si": [2.43, 2.46, 2.54, 2.58, 2.66, 2.82, 2.89, 2.95]}, "next_atom_beyond_those_A": 3.07, "Voronoi_volume_A3": 18.4, "Bader_charge_e": -0.12, "moment_muB": 0.2}, "levels": {"r²SCAN": {"highest_filled": {"eV": 0.87, "share_near_the_defect": 0.53}, "lowest_empty": {"eV": 1.12, "share_near_the_defect": 0.12}, "cell_moment_muB": 0.67}, "HSE06": {"highest_filled": {"eV": 0.88, "share_near_the_defect": 0.63}, "lowest_empty": {"eV": 1.23, "share_near_the_defect": 0.45}}}, "top_over_its_two_ends_eV": {"r²SCAN": [0.5, 0.72]}, "top_over_the_lowest_form_eV": {"r²SCAN": 0.84}}], "lowest_route_along_[001]": {"hops_in_a_repeat": 5, "repeat_A": {"[001]": 5.44, "[1-30]": 0.0}, "highest_hop": 4, "migration_barrier_eV": {"r²SCAN": 0.84, "HSE06": 0.95, "DD-PBE0": 0.88, "PBEsol": 0.71}}, "lowest_route_along_[1-30]": {"hops_in_a_repeat": 14, "repeat_A": {"[001]": 0.0, "[1-30]": 8.61}, "highest_hop": 3, "migration_barrier_eV": {"r²SCAN": 0.64, "HSE06": 0.77, "DD-PBE0": 0.76, "PBEsol": 0.76}}}], "result": {"in the perfect crystal": {"migration_barrier_eV": {"r²SCAN": 0.46, "HSE06": 0.68, "DD-PBE0": 0.55, "PBEsol": 0.51}}, "along [001]": {"migration_barrier_eV": {"r²SCAN": 0.84, "HSE06": 0.95, "DD-PBE0": 0.88, "PBEsol": 0.71}}, "along [1-30]": {"migration_barrier_eV": {"r²SCAN": 0.64, "HSE06": 0.77, "DD-PBE0": 0.76, "PBEsol": 0.76}}, "segregation_energy_eV_negative_if_bound": {"r²SCAN": -1.42, "HSE06": -1.44, "DD-PBE0": -1.34, "PBEsol": -1.19}, "easiest_top_over_the_lowest_state_in_the_perfect_crystal_eV": {"r²SCAN": -0.78, "HSE06": -0.68, "DD-PBE0": -0.58, "PBEsol": -0.48}, "easiest_direction_less_the_perfect_crystal_eV": {"r²SCAN": 0.19, "HSE06": 0.08, "DD-PBE0": 0.21, "PBEsol": 0.2}, "agreement": "The methods agree on the sign. In r²SCAN, HSE06, DD-PBE0 and PBEsol the migration barrier is higher along the boundary. They span 0.13 eV, or 62% of the largest.", "with_the_segregation_energy_counted": {"about": "That difference plus the segregation energy is the change in the activation energy of the flux that this defect carries, while it's dilute and in equilibrium with the perfect crystal. A strongly bound one soon fills its sites, and then gains less. Another defect may carry more.", "easiest_direction_less_the_perfect_crystal_eV": {"r²SCAN": -1.24, "HSE06": -1.36, "DD-PBE0": -1.13, "PBEsol": -0.99}, "agreement": "The methods agree on the sign. In r²SCAN, HSE06, DD-PBE0 and PBEsol that flux has a lower activation energy along the boundary. They span 0.37 eV, or 27% of the largest."}, "log10_rates": {"about": "The common logarithm of (kT/h) exp(−E/kT), per second, with that migration barrier as E. The prefactor is assumed, and entropies and correlation are left out, so it may be off by a few powers of ten. It's for a defect that is already there.", "at_400_C": {"easiest direction": {"r²SCAN": 8.4, "HSE06": 7.4, "DD-PBE0": 7.5, "PBEsol": 7.8, "spread": 1.0}, "perfect crystal": {"r²SCAN": 9.7, "HSE06": 8.1, "DD-PBE0": 9.0, "PBEsol": 9.3, "spread": 1.6}}, "at_1000_C": {"easiest direction": {"r²SCAN": 10.9, "HSE06": 10.4, "DD-PBE0": 10.4, "PBEsol": 10.6, "spread": 0.5}, "perfect crystal": {"r²SCAN": 11.6, "HSE06": 10.7, "DD-PBE0": 11.2, "PBEsol": 11.4, "spread": 0.9}}}}, "structures": {"of": "Ge as an interstitial, or on a site beside an interstitial Si atom, at the boundary, relaxed in r²SCAN", "cell_A": [[5.4442, 8.6081, 0.0], [-5.4442, 8.6081, 0.0], [0.0, 0.0, 31.271]], "boundary_at_z_A": 15.64, "symbols": "Si Si Si Si Si Si Si Si Si Si Si Si Si Si Si Si Si Si Si Si Si Si Si Si Si Si Si Si Si Si Si Si Si Si Si Si Si Si Si Si Si Si Si Si Si Si Si Si Si Si Si Si Si Si Si Si Si Si Si Si Si Si Si Si Si Si Si Si Si Si Si Si Si Si Si Si Si Si Si Si Si Si Si Si Si Si Si Si Si Si Si Si Si Si Si Si Si Si Si Si Si Si Si Si Si Si Si Si Si Si Si Si Si Si Si Si Si Si Si Si Si Si Si Si Si Si Si Si Si Si Si Si Si Si Si Si Si Si Si Si Si Si Si Si Ge", "lowest_form_A": [[4.72, 3.43, 0.38], [2.91, 1.88, 0.91], [3.71, 5.47, 0.99], [5.14, 7.25, 1.69], [1.07, 3.03, 1.89], [4.37, 7.33, 29.38], [0.31, 2.94, 29.58], [1.74, 1.17, 30.28], [2.53, 6.18, 30.36], [0.73, 7.73, 30.89], [4.72, 12.04, 0.38], [2.91, 10.48, 0.91], [3.71, 14.08, 0.99], [5.14, 15.86, 1.69], [1.07, 11.63, 1.89], [4.37, 15.94, 29.38], [0.31, 11.55, 29.58], [1.74, 9.77, 30.28], [2.53, 14.79, 30.36], [0.73, 16.34, 30.89], [3.83, 0.43, 2.55], [2.35, 4.78, 2.74], [1.02, 6.52, 3.51], [5.19, 2.08, 3.57], [2.44, 8.22, 4.31], [3.79, 3.85, 4.36], [5.14, 5.6, 5.2], [1.1, 1.28, 5.28], [3.78, 7.32, 6.06], [2.45, 3.03, 6.1], [1.07, 4.75, 6.93], [5.16, 0.41, 6.97], [2.44, 6.45, 7.8], [3.81, 2.16, 7.8], [5.16, 3.9, 8.65], [1.09, 8.16, 8.67], [2.43, 1.29, 9.5], [3.77, 5.59, 9.55], [1.08, 3.02, 10.38], [5.13, 7.31, 10.42], [3.83, 0.44, 11.17], [2.43, 4.71, 11.31], [5.16, 2.22, 12.0], [1.05, 6.42, 12.14], [2.35, 8.21, 12.91], [3.82, 3.87, 13.04], [1.16, 1.24, 13.67], [5.14, 5.64, 13.92], [3.68, 7.41, 14.66], [2.93, 2.43, 14.7], [4.7, 0.88, 15.26], [0.68, 5.16, 16.03], [2.46, 6.73, 16.56], [1.75, 3.15, 16.59], [0.41, 1.34, 17.38], [4.33, 5.65, 17.56], [1.58, 8.19, 18.19], [3.08, 3.85, 18.38], [4.39, 2.1, 19.17], [0.23, 6.52, 19.23], [3.03, 0.39, 20.04], [1.63, 4.77, 20.01], [0.3, 3.0, 20.85], [4.33, 7.34, 20.95], [1.65, 1.29, 21.74], [2.99, 5.58, 21.76], [4.38, 3.86, 22.58], [0.3, 8.2, 22.63], [3.02, 2.16, 23.47], [1.64, 6.45, 23.47], [0.28, 4.71, 24.3], [4.38, 0.45, 24.34], [3.0, 7.32, 25.17], [1.67, 3.02, 25.21], [4.34, 5.58, 25.99], [0.31, 1.3, 26.06], [1.65, 8.15, 26.91], [3.0, 3.92, 26.96], [0.25, 6.38, 27.7], [4.42, 2.22, 27.76], [3.1, 0.47, 28.53], [1.61, 4.73, 28.72], [3.83, 9.04, 2.56], [2.35, 13.38, 2.74], [1.03, 15.13, 3.5], [5.19, 10.69, 3.57], [2.44, 16.83, 4.31], [3.79, 12.46, 4.37], [5.13, 14.21, 5.22], [1.1, 9.89, 5.29], [3.77, 15.94, 6.06], [2.44, 11.63, 6.11], [1.06, 13.37, 6.92], [5.16, 9.01, 6.96], [2.42, 15.08, 7.8], [3.82, 10.76, 7.81], [5.16, 12.5, 8.67], [1.05, 16.77, 8.69], [2.45, 9.89, 9.51], [3.79, 14.21, 9.53], [1.11, 11.64, 10.32], [5.18, 15.9, 10.38], [3.79, 9.07, 11.26], [2.44, 13.32, 11.28], [5.16, 10.82, 12.11], [1.04, 15.01, 12.11], [2.44, 16.74, 12.8], [3.82, 12.54, 13.04], [0.99, 9.92, 13.72], [5.14, 14.29, 13.94], [3.7, 16.06, 14.63], [2.65, 11.28, 14.66], [5.7, 8.56, 15.38], [0.66, 13.91, 16.06], [2.48, 15.41, 16.54], [1.58, 11.86, 16.64], [0.26, 9.98, 17.34], [4.34, 14.22, 17.53], [1.67, 16.78, 18.3], [3.06, 12.46, 18.35], [4.39, 10.7, 19.13], [0.25, 15.14, 19.25], [2.99, 8.99, 19.94], [1.65, 13.37, 20.02], [0.31, 11.61, 20.86], [4.36, 15.92, 20.97], [1.67, 9.89, 21.71], [2.99, 14.19, 21.77], [4.38, 12.46, 22.57], [0.27, 16.81, 22.63], [3.02, 10.76, 23.46], [1.62, 15.06, 23.47], [0.28, 13.32, 24.31], [4.37, 9.06, 24.36], [3.0, 15.94, 25.16], [1.67, 11.62, 25.2], [4.34, 14.19, 25.98], [0.31, 9.91, 26.06], [1.65, 16.76, 26.91], [3.0, 12.52, 26.95], [0.26, 14.99, 27.7], [4.42, 10.83, 27.76], [3.1, 9.08, 28.53], [1.62, 13.34, 28.72], [3.54, 9.62, 16.13]], "top_of_the_easiest_route_A": [[4.72, 3.43, 0.38], [2.91, 1.88, 0.91], [3.71, 5.47, 0.99], [5.14, 7.25, 1.69], [1.07, 3.03, 1.89], [4.37, 7.33, 29.38], [0.31, 2.94, 29.58], [1.74, 1.17, 30.28], [2.53, 6.18, 30.36], [0.73, 7.73, 30.89], [4.72, 12.04, 0.38], [2.91, 10.48, 0.91], [3.71, 14.08, 0.99], [5.14, 15.86, 1.69], [1.07, 11.63, 1.89], [4.37, 15.94, 29.38], [0.31, 11.55, 29.58], [1.74, 9.77, 30.28], [2.53, 14.79, 30.36], [0.73, 16.34, 30.89], [3.83, 0.43, 2.56], [2.35, 4.77, 2.74], [1.03, 6.52, 3.5], [5.19, 2.08, 3.57], [2.44, 8.22, 4.31], [3.79, 3.85, 4.36], [5.13, 5.6, 5.21], [1.1, 1.28, 5.28], [3.78, 7.33, 6.06], [2.45, 3.02, 6.11], [1.07, 4.76, 6.92], [5.16, 0.41, 6.96], [2.42, 6.46, 7.79], [3.82, 2.15, 7.81], [5.18, 3.89, 8.65], [1.06, 8.16, 8.69], [2.44, 1.28, 9.51], [3.8, 5.6, 9.51], [1.11, 3.04, 10.33], [5.18, 7.31, 10.37], [3.78, 0.45, 11.25], [2.46, 4.72, 11.24], [5.14, 2.22, 12.08], [1.06, 6.39, 12.07], [2.41, 8.15, 12.78], [3.8, 3.93, 13.04], [1.01, 1.3, 13.72], [5.14, 5.67, 13.93], [3.69, 7.43, 14.63], [2.77, 2.57, 14.66], [0.7, 5.16, 16.06], [2.55, 6.7, 16.59], [1.7, 3.12, 16.65], [0.28, 1.34, 17.34], [4.4, 5.58, 17.56], [1.58, 8.19, 18.2], [3.08, 3.84, 18.39], [4.39, 2.12, 19.22], [0.23, 6.52, 19.21], [2.99, 0.4, 19.99], [1.63, 4.77, 20.01], [0.3, 3.0, 20.86], [4.32, 7.32, 20.95], [1.65, 1.29, 21.73], [2.98, 5.58, 21.77], [4.36, 3.86, 22.61], [0.27, 8.2, 22.62], [3.01, 2.15, 23.47], [1.62, 6.45, 23.47], [0.28, 4.7, 24.31], [4.37, 0.45, 24.35], [2.99, 7.32, 25.17], [1.66, 3.02, 25.21], [4.34, 5.59, 26.0], [0.31, 1.3, 26.07], [1.65, 8.15, 26.91], [3.0, 3.91, 26.96], [0.25, 6.38, 27.7], [4.42, 2.22, 27.76], [3.1, 0.47, 28.53], [1.61, 4.73, 28.72], [3.83, 9.04, 2.55], [2.35, 13.38, 2.74], [1.03, 15.13, 3.51], [5.19, 10.69, 3.57], [2.44, 16.82, 4.31], [3.8, 12.46, 4.35], [5.14, 14.21, 5.2], [1.1, 9.89, 5.28], [3.79, 15.93, 6.05], [2.46, 11.63, 6.09], [1.08, 13.35, 6.92], [5.16, 9.02, 6.96], [2.44, 15.06, 7.79], [3.81, 10.76, 7.8], [5.16, 12.51, 8.65], [1.09, 16.76, 8.66], [2.44, 9.9, 9.5], [3.77, 14.19, 9.55], [1.09, 11.62, 10.37], [5.13, 15.92, 10.4], [3.86, 9.07, 11.18], [2.43, 13.31, 11.31], [5.17, 10.87, 12.03], [1.02, 15.01, 12.11], [2.31, 16.78, 12.87], [3.78, 12.49, 13.09], [1.07, 9.82, 13.71], [5.18, 14.3, 13.92], [3.54, 16.12, 14.72], [2.87, 11.0, 14.74], [4.68, 9.47, 15.26], [0.71, 13.79, 16.02], [2.48, 15.33, 16.62], [1.7, 11.74, 16.63], [0.23, 10.0, 17.39], [4.34, 14.18, 17.54], [1.58, 16.78, 18.25], [3.06, 12.42, 18.39], [4.39, 10.68, 19.16], [0.25, 15.12, 19.26], [2.98, 8.99, 19.98], [1.64, 13.36, 20.04], [0.3, 11.62, 20.91], [4.33, 15.94, 20.94], [1.66, 9.89, 21.74], [3.0, 14.19, 21.77], [4.38, 12.46, 22.58], [0.27, 16.81, 22.63], [3.02, 10.76, 23.47], [1.62, 15.06, 23.47], [0.28, 13.32, 24.32], [4.37, 9.06, 24.36], [2.99, 15.93, 25.17], [1.66, 11.63, 25.21], [4.34, 14.19, 25.99], [0.31, 9.91, 26.06], [1.65, 16.76, 26.91], [3.0, 12.52, 26.96], [0.25, 15.0, 27.71], [4.41, 10.83, 27.77], [3.09, 9.08, 28.53], [1.61, 13.34, 28.72], [4.41, 1.03, 15.42], [6.04, -0.82, 15.14]]}, "notes_on_the_results": {"doubts": ["For Ge as an interstitial, or on a site beside an interstitial Si atom, at the boundary: in r²SCAN, DD-PBE0 and PBEsol, its highest point along [001] has a filled level above the crystal's conduction edge, so the defect's own charge there may not be the cell's.", "For Ge as an interstitial, or on a site beside an interstitial Si atom, at the boundary: in DD-PBE0, the program doubts its electronic state at its highest point along [001]."]}, "run_times": ["search for forms and paths on the learned potential PET-MAD (145 atoms): 3,539 s on 16 vCPUs (AMD EPYC).", "r²SCAN relaxations of forms, paths and saddles in the DFT code, 72 runs (145 to 217 atoms): 64 to 8,335 s each on 8 vCPUs (AMD EPYC, Intel Xeon).", "search for forms and paths on the learned potential PET-MAD, 30 runs (145 to 217 atoms): 3 to 7,803 s each on 8 vCPUs (AMD EPYC, Intel Xeon).", "r²SCAN single point, with a search for lower electronic states, in the DFT code, 11 runs (144 to 145 atoms): 180 to 1,321 s each on 8 vCPUs (AMD EPYC).", "HSE06 stresses of the perfect crystal, for its lattice, in the DFT code (2 atoms): 7 s on 16 vCPUs (AMD EPYC).", "HSE06 single point, with a search for lower electronic states, in the DFT code, 9 runs (145 to 217 atoms): 17 to 42 s each on one H200.", "r²SCAN electronic permittivity of the perfect crystal (2 atoms): 3 s on 16 vCPUs (AMD EPYC).", "DD-PBE0 stresses of the perfect crystal, for its lattice, in the DFT code (2 atoms): 12 s on 16 vCPUs (AMD EPYC).", "DD-PBE0 single point, with a search for lower electronic states, in the DFT code, 11 runs (144 to 217 atoms): 19 to 50 s each on one H200.", "PBEsol stresses of the perfect crystal, for its lattice, in the DFT code (2 atoms): 3 s on 16 vCPUs (AMD EPYC).", "PBEsol single point, with a search for lower electronic states, in the DFT code, 11 runs (144 to 217 atoms): 134 to 346 s each on 8 vCPUs (AMD EPYC).", "HSE06 single point, with a search for lower electronic states, in the DFT code, 2 runs (144 to 216 atoms): 21 to 27 s each on one H100.", "r²SCAN band edges of the perfect crystal (2 atoms): 3 s on 16 vCPUs (AMD EPYC).", "HSE06 band edges of the perfect crystal (2 atoms): 5 s on 16 vCPUs (AMD EPYC).", "DD-PBE0 band edges of the perfect crystal (2 atoms): 5 s on 16 vCPUs (AMD EPYC).", "PBEsol band edges of the perfect crystal (2 atoms): 3 s on 16 vCPUs (AMD EPYC).", "r²SCAN single point, with a search for lower electronic states, in the DFT code, 8 runs (216 to 217 atoms): 12 to 44 s each on one H200."]}